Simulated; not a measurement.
{"reaction": "Ru(acac)3 + HCl → Ru(acac)2Cl + Hacac", "what": "Protolysis in the gas: the Cl of HCl takes the place of acac on Ru, and that leaves with its H.", "abbreviations": {"Hacac": "acetylacetone (enol), C5H8O2", "acac": "acetylacetonate, C5H7O2"}, "about": "One reaction of two uncharged molecules in the gas. The first is a precursor for atomic layer or chemical vapour deposition, a fragment of one or the product of its earlier exchanges, and the other a co-reactant, etchant, by-product or radical that it may meet. Such reactions run where doses overlap, and are only analogues of those on a surface. The reaction was listed by rule, so the same pair may react faster in another way, and its molecules may never have been made. Each is taken as a monomer, though some, such as BH3 and many of Al's, dimerise. Formulas show which atoms are joined, and no multiple bonds.", "method": {"program": "PySCF 2.15.1, in Gaussian basis sets with density fitting. Elements beyond Kr have scalar-relativistic core potentials, and lighter ones no relativity.", "search": "The learned potential OrbMol-v2 searched each molecule's shapes, conformers and spins. It sought the path from random guesses with the bonds half made, and by drawing the free molecules together, and followed each saddle down on both sides. Isomers of one complex are taken to interconvert freely.", "structures": "The lowest few forms of each molecule and the lowest path's saddles were relaxed in ωB97X-D3(BJ), in def2-TZVP with def2-SVP on C and H. So were that path's intermediates, and the reactants' complex and the deepest one where the potential binds them by over 34 kJ/mol, in one whole spin. That functional also gave the harmonic vibrations (by finite differences), the dipoles, the Mayer bond orders and the Hirshfeld charges, whose free atoms are spherical, spin-restricted Hartree–Fock ones.", "energies": "Single points on those structures in def2-TZVPD, with no counterpoise correction. ωB97M-V is the main method, and each molecule has the spin that is lowest in it. Open shells are unrestricted, and so is a singlet saddle, pair's complex or molecule with a partly filled d shell, where ωB97X-D3(BJ) finds that lower. Those states were tested for stability only in that functional, from which the others start. The d⁰ molecules of Cr, Ru and Os were tested too, unless a doubt says otherwise, but are taken as open shells only where all four functionals prefer that by 8 kJ/mol or more, since exact exchange favours it. Other singlet molecules are restricted and untested. r²SCAN has no exact exchange, and usually puts barriers too low. Spin–orbit coupling is left out, but for the levels of free O, OH and halogen atoms, which are from separate first-order PBE0 runs in our DFT code.", "thermal_terms": "Ideal gases at 1 bar, of rigid rotors with unscaled harmonic vibrations, each in one conformer. The entropy of modes under about 100 cm⁻¹ is damped by Grimme's formula. All the methods share these terms.", "rates": "Transition-state theory from the free reactants over each saddle, with Eckart's tunnelling. That is in series with their meeting, as hard spheres 5 Å across, and with the products' parting, by detailed balance with such a meeting (or for a single product, with its falling apart at kT/h). They're forward rates, in the limit of high pressure, with any complex in a steady state. An error of 10 kJ/mol changes one eightfold at 300 °C. The shared entropies' error can be tenfold too, and isn't in the spread."}, "known_errors": ["Against measurements on small molecules, ωB97M-V missed three of our five marks. Its reaction enthalpies are off by 7 kJ/mol on average (8%) in 27 cases with no transition metal, which passed, and by 20 (24%) in 14 with one, which missed. Its 16 rates of abstraction are off threefold on average, which passed. Its 12 other rates are off twentyfold, and their changes between like cases by 106%, which missed. The worst are its only two of transition metals: Ti(NMe2)4 with NH3 is ten million times too slow, for no known reason, and Fe(CO)4 with H2, which changes spin, 20,000 times too fast. Its 20 activation energies are off by 7 kJ/mol (42%), which missed. In that order CCSD(T), which lacks that Ti case, is off by 6%, 16%, elevenfold, eightfold and 21%. Four more cases have no calculated rate. Nearly all the rates are of silanes and germanes, and none is of Mo, W, Ru, Rh or Ir, nor of an exchange between centres, a silylation, an addition to an oxo or a transfer of O.", "In 47 random cases with a rate, most of them small, a separate search from other random starts gave one over ten times higher in 1 (2%), by 300,000 times, and over ten times lower in 2.", "DFT refines only the potential's lowest saddle for a stage, unless that fails. "], "molecules": {"Ru(acac)3": {"spin": "doublet", "reacting_bonds": ["Ru–O 2.00 Å, order 0.58; summed over that group's 2 donor atoms, 1.09"], "charges_e": ["Ru +0.57"], "dipole_D": 0.9, "symmetry_number": 2}, "HCl": {"spin": "singlet", "reacting_bonds": ["H–Cl 1.28 Å, order 0.99"], "dipole_D": 1.26, "symmetry_number": 1}, "Ru(acac)2Cl": {"spin": "doublet", "reacting_bonds": ["Ru–Cl 2.24 Å, order 1.05"], "charges_e": ["Ru +0.56"], "dipole_D": 2.45, "symmetry_number": 1}, "Hacac": {"spin": "singlet", "reacting_bonds": ["H–O 1.01 Å, order 0.86"], "dipole_D": 3.23, "symmetry_number": 1}}, "reaction_enthalpy_at_298_K_kJ_mol": {"ωB97M-V": 82.4, "PW6B95-D3(BJ)": 69.0, "PBE0-D3(BJ)": 65.8, "r²SCAN-D4": 87.5, "range": "21.7 kJ/mol, 28% of their mean size", "signs": "agree"}, "of_which_zero_point_kJ_mol": 9.6, "reaction_entropy_at_298_K_J_mol_K": 58.0, "ωB97M-V_reaction_free_energy_at_1_bar_kJ_mol": {"100 °C": 60.2, "200 °C": 53.9, "300 °C": 47.7, "400 °C": 41.6}, "paths": [{"whole_spin": "doublet", "tries": 208, "path": "The lowest found. A lower one may exist.", "stages": [{"saddle_between": "the reactants' complex and the products' complex, by descents on the potential, whose saddle is like this one", "imaginary_mode_cm-1": "152i", "enthalpy_over_the_free_reactants_at_298_K_kJ_mol": {"ωB97M-V": 73.3, "PW6B95-D3(BJ)": 74.0, "PBE0-D3(BJ)": 74.2, "r²SCAN-D4": 68.5, "range": "5.7 kJ/mol, 8% of their mean size", "signs": "agree"}, "of_which_zero_point_kJ_mol": 11.5, "entropy_at_298_K_J_mol_K": -153.5, "parting": ["Ru–O 2.10 Å, order 0.38; summed over that group's 2 donor atoms, 0.58", "H–Cl 1.78 Å, order 0.31"], "forming": ["Ru–Cl 2.94 Å, order 0.38", "H–O 1.04 Å, order 0.70"], "charge_on_the_first_reactants_atoms_e": 0.3, "spin_on_them": 0.97, "structure_Å": "Ru 0.00 0.00 0.00; C 2.62 -2.28 2.42; H 3.55 -2.82 2.19; H 2.82 -1.47 3.13; H 1.91 -2.97 2.89; C 1.96 -1.71 1.19; O 1.02 -0.89 1.44; C 2.39 -2.13 -0.08; H 3.21 -2.84 -0.11; C 1.82 -1.79 -1.33; C 2.34 -2.45 -2.58; H 3.28 -2.99 -2.41; H 2.48 -1.70 -3.36; H 1.58 -3.17 -2.93; O 0.85 -0.99 -1.52; C -1.00 2.28 3.47; H -0.49 3.10 3.99; H -1.11 1.43 4.16; H -2.01 2.60 3.17; C -0.25 1.81 2.25; O -0.89 1.01 1.50; C 1.06 2.28 2.01; H 1.48 2.98 2.73; C 1.84 1.99 0.89; C 3.17 2.66 0.70; H 3.42 3.34 1.52; H 3.95 1.88 0.61; H 3.16 3.22 -0.25; O 1.53 1.19 -0.08; C -3.65 -1.93 -1.95; H -3.07 -2.82 -1.67; H -3.94 -1.99 -3.01; H -4.55 -1.90 -1.32; C -2.80 -0.73 -1.69; O -2.42 -0.54 -0.43; C -2.44 0.17 -2.65; H -2.88 0.08 -3.65; C -1.52 1.25 -2.41; C -1.42 2.34 -3.45; H -0.83 3.18 -3.06; H -0.92 1.93 -4.34; H -2.42 2.68 -3.76; O -0.77 1.34 -1.42; Cl -1.05 -2.72 0.42; H -2.23 -1.45 0.03"}], "lowest_complexes_found": [{"what": "the products' complex", "enthalpy_over_the_free_reactants_at_298_K_kJ_mol": {"ωB97M-V": -39.8, "PW6B95-D3(BJ)": -39.1, "PBE0-D3(BJ)": -42.6, "r²SCAN-D4": -38.7, "range": "3.9 kJ/mol, 10% of their mean size", "signs": "agree"}, "entropy_at_298_K_J_mol_K": -134.6, "parting": ["Ru–O 2.09 Å, order 0.28", "H–Cl 4.19 Å, order 0.00"], "forming": ["Ru–Cl 2.31 Å, order 0.92", "H–O 1.00 Å, order 0.90"], "charge_on_the_first_reactants_atoms_e": 0.2, "spin_on_them": 0.94}, {"what": "the reactants' complex", "enthalpy_over_the_free_reactants_at_298_K_kJ_mol": {"ωB97M-V": -34.5, "PW6B95-D3(BJ)": -32.4, "PBE0-D3(BJ)": -37.7, "r²SCAN-D4": -36.7, "range": "5.3 kJ/mol, 15% of their mean size", "signs": "agree"}, "entropy_at_298_K_J_mol_K": -128.0, "parting": ["Ru–O 2.02 Å, order 0.52; summed over that group's 2 donor atoms, 0.94", "H–Cl 1.31 Å, order 0.91"], "forming": ["Ru–Cl 4.34 Å, order 0.00", "H–O 1.77 Å, order 0.05"], "charge_on_the_first_reactants_atoms_e": 0.09, "spin_on_them": 1.0}]}], "rates": {"°C": [100, 200, 300, 400], "log10_rate_constant_cm3_per_molecule_and_s": {"ωB97M-V": [-24.7, -22.4, -20.9, -19.8], "PW6B95-D3(BJ)": [-24.8, -22.5, -20.9, -19.8], "PBE0-D3(BJ)": [-24.8, -22.5, -21.0, -19.9], "r²SCAN-D4": [-24.0, -21.9, -20.4, -19.4], "range": [0.8, 0.6, 0.6, 0.5]}, "ωB97M-V_log10_chance_per_collision": [-15.3, -13.0, -11.6, -10.5], "ωB97M-V_limited_at_300_°C_by": "a saddle", "ωB97M-V_tunnelling_factor_at_the_highest_saddle": [1.0, 1.0, 1.0, 1.0]}, "run_times": ["search over shapes, conformers and spins, with the learned potential OrbMol-v2, 2 runs (30 to 43 atoms): 84 to 239 s each on 16 vCPUs (AMD EPYC, Intel Xeon).", "ωB97X-D3(BJ) relaxations and vibrations, and single points in four functionals, in PySCF (43 atoms): 23,946 s on 32 vCPUs (AMD EPYC).", "search over shapes, conformers and spins, with the learned potential OrbMol-v2, 2 runs (2 to 15 atoms): 10 to 67 s each on 4 vCPUs (AMD EPYC).", "ωB97X-D3(BJ) relaxations and vibrations, and single points in four functionals, in PySCF (2 atoms): 8 s on 4 vCPUs (AMD EPYC).", "ωB97X-D3(BJ) relaxations and vibrations, and single points in four functionals, in PySCF (30 atoms): 18,752 s on 16 vCPUs (AMD EPYC).", "ωB97X-D3(BJ) relaxations and vibrations, and single points in four functionals, in PySCF (15 atoms): 399 s on 8 vCPUs (AMD EPYC).", "search for a reaction's path, with the learned potential OrbMol-v2 (45 atoms): 4,099 s on 16 vCPUs (AMD EPYC).", "ωB97X-D3(BJ) saddle search and vibrations, and single points in four functionals, in PySCF (45 atoms): 29,581 s on 32 vCPUs (AMD EPYC).", "ωB97X-D3(BJ) relaxation of a complex, its vibrations, and single points in four functionals, in PySCF, 2 runs (45 atoms): 31,724 to 37,269 s each on 32 vCPUs (AMD EPYC).", "search for a reaction's path, with the learned potential OrbMol-v2 (45 atoms): 1,447 s on 32 vCPUs (Intel Xeon)."]}